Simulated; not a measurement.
{"formula": "Sc4RhPd2", "space_group": "R-3m", "property": "orbital make-up of the electronic states", "method": {"name": "r²SCAN, with Löwdin's projections of the states", "program": "our DFT code", "known_error": "In our tests on 61 crystals, our DFT code and VASP agreed within 0.05 eV on a centre and 1 point on a share nine times in ten, but another choice of orbitals often changes a share by 10 to 60% of itself, and typically moves a centre by 0.1 eV, or by 0.3 for an early metal's d and 0.7 for a metal's p."}, "notes": ["Our DFT code projects the states on free atoms' orbitals, made orthogonal by Löwdin's method, and our own script averages over energy, so counts and shares are approximate.", "A shell's centre is the mean energy of the middle 80% of its filled states, over all its element's atoms, and its marks are the means around their 10% and 90% points. Its count includes its share of the bonds, so a formally empty shell has one too.", "Energies are from the Fermi level, and states are counted down to −12 eV, or −17 for Sc 3d. A shell may have gaps between its marks, so its centre is a mean and needn't be a level. Weight in a distant band can pull a mark far out, and the centre too.", "Densities of states are of both spins, and are converged to about 5%, except beside narrow peaks and in dips. Those at the Fermi level are averaged over about 0.1 eV, so beside a steep edge they take in its tail.", "The rest of the states lies in shells that aren't named, such as most elements' outer s, or in no orbital, as between the atoms. Most metals' empty p shells aren't projected on, so their neighbours' counts and shares take in part of that weight.", "The d shell of Sc is wide enough to take in part of the neighbours' states, so its weight in the filled states and at the Fermi level can be too high."], "values": {"filled_shells": {"Sc 3d": {"electrons_per_atom": 1.7, "centre_eV": -2.17, "lower_mark_eV": -4.3, "upper_mark_eV": -0.3}, "Rh 4d": {"electrons_per_atom": 8.4, "centre_eV": -2.8, "lower_mark_eV": -4.3, "upper_mark_eV": -1.9}, "Pd 4d": {"electrons_per_atom": 9.2, "centre_eV": -4.02, "lower_mark_eV": -4.5, "upper_mark_eV": -3.0}}, "states_at_the_fermi_level_per_eV_per_atom": 0.43, "mean_states_per_eV_per_atom_in_ranges_from_the_fermi_level": {"−1.5 to 0 eV": 0.49, "−0.3 to 0 eV": 0.48, "0 to 0.3 eV": 0.53, "0 to 1.5 eV": 1.19}, "shares_at_the_fermi_level_percent": {"Sc 3d": 55, "Pd 4d": 6, "Rh 4d": 3, "the rest": 36}, "states_at_the_fermi_level_per_eV_per_atom_of_its_element": {"Sc 3d": 0.41, "Rh 4d": 0.089, "Pd 4d": 0.09}}, "structure": {"cell": {"a": 4.572, "c": 22.536}, "sites": [["Sc", "6c", 0, 0, 0.1247], ["Sc", "6c", 0, 0, 0.3756], ["Rh", "3a", 0, 0, 0], ["Pd", "6c", 0, 0, 0.2517]], "relaxed_in": "r²SCAN", "starting_structure": "a guess, made by putting other elements into a known structure and scaling its cell"}, "ground_state": {"method": "r²SCAN", "program": "our DFT code", "energy_above_hull_meV_per_atom": 49, "magnetic_order": "none"}, "notes_on_the_results": {"notes": ["Within 1.5 eV of the Fermi level the density of states, per eV and atom and averaged over about 0.1 eV, is highest (1.95) at +1.40 eV. Within 1.5 eV of the Fermi level it is lowest (0.31) at the lower end of that range."]}, "run_times": {"this_property": ["Our DFT code, r²SCAN single point with density of states (7 atoms, 9×9×9 k-mesh, 17×17×17 k-mesh for the density of states): 23 s on 16 vCPUs (AMD EPYC)."]}}